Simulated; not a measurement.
{"reaction": "GeH4 + SiHCl3 → GeH3SiCl3 + H2", "what": "Silylation in the gas: the SiCl3 of SiHCl3 takes the place of H on Ge, and that leaves with its H.", "about": "One reaction of two uncharged molecules in the gas. The first is a precursor for atomic layer or chemical vapour deposition, a fragment of one or the product of its earlier exchanges, and the other a co-reactant, etchant, by-product or radical that it may meet. Such reactions run where doses overlap, and are only analogues of those on a surface. The reaction was listed by rule, so the same pair may react faster in another way, and its molecules may never have been made. Each is taken as a monomer, though some, such as BH3 and many of Al's, dimerise. Formulas show which atoms are joined, and no multiple bonds.", "method": {"program": "PySCF 2.15.1, in Gaussian basis sets with density fitting. Elements beyond Kr have scalar-relativistic core potentials, and lighter ones no relativity.", "search": "The learned potential OrbMol-v2 searched each molecule's shapes, conformers and spins. It sought the path from random guesses with the bonds half made, and by drawing the free molecules together, and followed each saddle down on both sides. Isomers of one complex are taken to interconvert freely.", "structures": "The lowest few forms of each molecule and the lowest path's saddles were relaxed in ωB97X-D3(BJ), in def2-TZVP with def2-SVP on C and H. So were that path's intermediates, and the reactants' complex and the deepest one where the potential binds them by over 34 kJ/mol, in one whole spin. That functional also gave the harmonic vibrations (by finite differences), the dipoles, the Mayer bond orders and the Hirshfeld charges, whose free atoms are spherical, spin-restricted Hartree–Fock ones.", "energies": "Single points on those structures in def2-TZVPD, with no counterpoise correction. ωB97M-V is the main method, and each molecule has the spin that is lowest in it. Open shells are unrestricted, and so is a singlet saddle, pair's complex or molecule with a partly filled d shell, where ωB97X-D3(BJ) finds that lower. Those states were tested for stability only in that functional, from which the others start. The d⁰ molecules of Cr, Ru and Os were tested too, unless a doubt says otherwise, but are taken as open shells only where all four functionals prefer that by 8 kJ/mol or more, since exact exchange favours it. Other singlet molecules are restricted and untested. r²SCAN has no exact exchange, and usually puts barriers too low. Spin–orbit coupling is left out, but for the levels of free O, OH and halogen atoms, which are from separate first-order PBE0 runs in our DFT code.", "CCSD(T)": "On restricted Hartree–Fock orbitals with a frozen core, in def2-TZVPP, plus MP2's change on going to def2-QZVPP. It isn't extrapolated to a complete basis. Transition metals' outer s and p shells, and the d shells of Ga to Br and In to I, are correlated in these valence bases with no counterpoise correction, which overbinds their saddles and complexes (by up to 26 kJ/mol, or 39%, in a few tests in MP2).", "thermal_terms": "Ideal gases at 1 bar, of rigid rotors with unscaled harmonic vibrations, each in one conformer. The entropy of modes under about 100 cm⁻¹ is damped by Grimme's formula. All the methods share these terms.", "rates": "Transition-state theory from the free reactants over each saddle, with Eckart's tunnelling. That is in series with their meeting, as hard spheres 5 Å across, and with the products' parting, by detailed balance with such a meeting (or for a single product, with its falling apart at kT/h). They're forward rates, in the limit of high pressure, with any complex in a steady state. An error of 10 kJ/mol changes one eightfold at 300 °C. The shared entropies' error can be tenfold too, and isn't in the spread."}, "known_errors": ["Against measurements on small molecules, ωB97M-V missed three of our five marks. Its reaction enthalpies are off by 7 kJ/mol on average (8%) in 27 cases with no transition metal, which passed, and by 20 (24%) in 14 with one, which missed. Its 16 rates of abstraction are off threefold on average, which passed. Its 12 other rates are off twentyfold, and their changes between like cases by 106%, which missed. The worst are its only two of transition metals: Ti(NMe2)4 with NH3 is ten million times too slow, for no known reason, and Fe(CO)4 with H2, which changes spin, 20,000 times too fast. Its 20 activation energies are off by 7 kJ/mol (42%), which missed. In that order CCSD(T), which lacks that Ti case, is off by 6%, 16%, elevenfold, eightfold and 21%. Four more cases have no calculated rate. Nearly all the rates are of silanes and germanes, and none is of Mo, W, Ru, Rh or Ir, nor of an exchange between centres, a silylation, an addition to an oxo or a transfer of O.", "In 47 random cases with a rate, most of them small, a separate search from other random starts gave one over ten times higher in 1 (2%), by 300,000 times, and over ten times lower in 2.", "DFT refines only the potential's lowest saddle for a stage, unless that fails. "], "molecules": {"GeH4": {"spin": "singlet", "reacting_bonds": ["Ge–H 1.53 Å, order 0.96"], "charges_e": ["Ge +0.24"], "dipole_D": 0.0, "symmetry_number": 12}, "SiHCl3": {"spin": "singlet", "reacting_bonds": ["H–Si 1.47 Å, order 0.94"], "dipole_D": 0.83, "symmetry_number": 3}, "GeH3SiCl3": {"spin": "singlet", "reacting_bonds": ["Ge–Si 2.35 Å, order 0.97"], "charges_e": ["Ge +0.19"], "dipole_D": 1.5, "symmetry_number": 3}, "H2": {"spin": "singlet", "reacting_bonds": ["H–H 0.76 Å, order 1.00"], "dipole_D": 0.0, "symmetry_number": 2}}, "reaction_enthalpy_at_298_K_kJ_mol": {"ωB97M-V": -0.1, "PW6B95-D3(BJ)": -5.3, "PBE0-D3(BJ)": -8.7, "r²SCAN-D4": -7.2, "CCSD(T)": -1.2, "range": "8.6 kJ/mol, of values near zero", "signs": "too near zero to tell"}, "of_which_zero_point_kJ_mol": -12.2, "reaction_entropy_at_298_K_J_mol_K": -17.2, "ωB97M-V_reaction_free_energy_at_1_bar_kJ_mol": {"100 °C": 6.8, "200 °C": 8.6, "300 °C": 10.1, "400 °C": 11.4}, "paths": [{"whole_spin": "singlet", "tries": 192, "path": "The lowest found. A lower one may exist.", "stages": [{"saddle_between": "the reactants' complex and the products' complex, by descents in DFT", "imaginary_mode_cm-1": "1361i", "enthalpy_over_the_free_reactants_at_298_K_kJ_mol": {"ωB97M-V": 280.2, "PW6B95-D3(BJ)": 264.0, "PBE0-D3(BJ)": 249.1, "r²SCAN-D4": 250.4, "CCSD(T)": 284.2, "range": "35.1 kJ/mol, 13% of their mean size", "signs": "agree"}, "of_which_zero_point_kJ_mol": 0.9, "entropy_at_298_K_J_mol_K": -139.0, "parting": ["Ge–H 1.86 Å, order 0.25", "H–Si 1.63 Å, order 0.54"], "forming": ["Ge–Si 2.65 Å, order 0.56", "H–H 1.16 Å, order 0.26"], "other_bonds_between_the_two": ["H–Si 1.57 Å, order 0.45"], "charge_on_the_first_reactants_atoms_e": 0.13, "structure_Å": "Ge 0.00 0.00 0.00; H -0.75 1.18 1.23; H 0.85 -1.14 0.56; H 0.90 1.19 -0.39; H -0.86 -0.42 -1.19; Cl -2.17 -1.77 1.40; Si -1.83 0.25 1.90; H -1.32 1.79 2.03; Cl -1.21 -0.02 3.82; Cl -3.64 1.00 1.33"}]}], "rates": {"°C": [100, 200, 300, 400], "log10_rate_constant_cm3_per_molecule_and_s": {"ωB97M-V": [-52.3, -44.1, -38.8, -34.9], "PW6B95-D3(BJ)": [-50.0, -42.4, -37.3, -33.7], "PBE0-D3(BJ)": [-47.9, -40.7, -35.9, -32.5], "r²SCAN-D4": [-48.1, -40.9, -36.0, -32.6], "CCSD(T)": [-52.8, -44.6, -39.1, -35.2], "range": [4.9, 3.9, 3.2, 2.7]}, "ωB97M-V_log10_chance_per_collision": [-42.8, -34.7, -29.3, -25.5], "ωB97M-V_limited_at_300_°C_by": "a saddle", "ωB97M-V_tunnelling_factor_at_the_highest_saddle": [4.8, 2.3, 1.7, 1.5]}, "run_times": ["search over shapes, conformers and spins, with the learned potential OrbMol-v2, 4 runs (2 to 8 atoms): 10 to 15 s each on 4 vCPUs (AMD EPYC, Intel Xeon).", "ωB97X-D3(BJ) relaxations and vibrations, and single points in four functionals, in PySCF, 2 runs (2 to 5 atoms): 8 to 24 s each on 4 vCPUs (AMD EPYC).", "ωB97X-D3(BJ) relaxations and vibrations, and single points in four functionals, in PySCF, 2 runs (5 to 8 atoms): 83 to 243 s each on 8 vCPUs (AMD EPYC, Intel Xeon).", "search for a reaction's path, with the learned potential OrbMol-v2, 2 runs (10 atoms): 191 to 238 s each on 16 vCPUs (AMD EPYC, Intel Xeon).", "ωB97X-D3(BJ) saddle search and vibrations, and single points in four functionals, in PySCF (10 atoms): 1,296 s on 8 vCPUs (AMD EPYC).", "CCSD(T) in a triple-zeta basis, and MP2 in that and a quadruple-zeta one, in PySCF (10 atoms): 723 s on 16 vCPUs (AMD EPYC).", "CCSD(T) in a triple-zeta basis, and MP2 in that and a quadruple-zeta one, in PySCF, 3 runs (2 to 5 atoms): 4 to 143 s each on 4 vCPUs (AMD EPYC).", "CCSD(T) in a triple-zeta basis, and MP2 in that and a quadruple-zeta one, in PySCF (8 atoms): 625 s on 8 vCPUs (AMD EPYC)."]}